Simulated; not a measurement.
{"formula": "CaHfTi2O7", "space_group": "P-1", "property": "Bader charges", "method": {"name": "r²SCAN, with Bader's analysis of the density", "program": "our DFT code", "known_error": "In our tests on over 100 crystals, our DFT code's and VASP's mean charges of an element differed by 0.01 e in the median, and by about 0.3 e at most, in perchlorates, where our DFT code's match a calculation with all the electrons."}, "notes": ["Sites are numbered by element in the order of the structure's list, and are given only where an element's atoms differ by 0.05 e or more.", "A Bader charge is not an oxidation state: in a salt it's usually smaller, and in an alloy it also counts how the atoms share the space.", "Our own script averages the atoms' charges, and gives any maximum of the density on a bond between two like atoms of a non-metal or metalloid to those atoms.", "The values leave out spin–orbit coupling.", "The remaining notes are on the crystal's structure and ground state.", "In a wide-gap oxide of Ti, V, Nb, Ta, Mo or W, the gap in r²SCAN is typically 0 to 15% below the measured edge of absorption, by our tests."], "values": {"mean_charges_e": {"Ca": 1.61, "Hf": 2.73, "Ti": 2.35, "O": -1.29}, "charges_of_unlike_sites_e": {"Ti1": 2.29, "Ti2": 2.37, "Ti3": 2.37, "Ti4": 2.38, "O1": -1.33, "O2": -1.24, "O3": -1.18, "O4": -1.31, "O5": -1.29, "O6": -1.34, "O7": -1.29, "O8": -1.28, "O9": -1.26, "O10": -1.33, "O11": -1.35, "O12": -1.32, "O13": -1.32, "O14": -1.26}, "mean_basin_volumes_Å3": {"Ca": 11.3, "Hf": 10.0, "Ti": 7.0, "O": 13.0}}, "structure": {"cell": {"a": 7.188, "b": 7.216, "c": 11.335, "alpha": 81.03, "beta": 80.87, "gamma": 60.64}, "sites": [["Ca", "2i", 0.0002, 0.2451, 0.0095], ["Ca", "2i", 0.2527, 0.4995, 0.4998], ["Hf", "2i", 0.2544, 0.9989, 0.4756], ["Hf", "2i", 0.4993, 0.7551, 0.9739], ["Ti", "2i", 0.0838, 0.4774, 0.2531], ["Ti", "2i", 0.1272, 0.8768, 0.2454], ["Ti", "2i", 0.3589, 0.6341, 0.7475], ["Ti", "2i", 0.374, 0.1287, 0.7515], ["O", "2i", 0.0381, 0.882, 0.4178], ["O", "2i", 0.0666, 0.2226, 0.7858], ["O", "2i", 0.0775, 0.838, 0.7825], ["O", "2i", 0.1111, 0.3256, 0.4015], ["O", "2i", 0.1655, 0.3927, 0.1032], ["O", "2i", 0.2111, 0.8764, 0.0706], ["O", "2i", 0.2444, 0.4458, 0.7219], ["O", "2i", 0.2991, 0.5553, 0.2784], ["O", "2i", 0.3397, 0.9248, 0.2933], ["O", "2i", 0.3774, 0.1166, 0.5823], ["O", "2i", 0.3798, 0.705, 0.5734], ["O", "2i", 0.3808, 0.1247, 0.9207], ["O", "2i", 0.3841, 0.5344, 0.9163], ["O", "2i", 0.4438, 0.8353, 0.792]], "relaxed_in": "r²SCAN", "starting_structure": "a guess, made by putting other elements into another crystal's structure, and relaxing or resizing it with learned potentials"}, "ground_state": {"method": "r²SCAN", "program": "our DFT code", "energy_above_hull_meV_per_atom": 0, "magnetic_order": "none"}, "run_times": {"this_property": ["Our DFT code, r²SCAN single point with Bader charges (44 atoms, 80 k-points): 54 s on 16 vCPUs (AMD EPYC)."]}}